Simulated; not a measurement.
{"material": "P3₂21 SiO₂(10-10) on Cmc2₁ Mg₂PN₃(100)", "family": "junctions of semiconductors and insulators", "design": {"substrate": "Mg2PN3", "film": "SiO2", "fit": 1}, "method": "One abrupt interface between two stoichiometric slabs in vacuum, at 0 K, with the film strained to the substrate. Indices are on the axes of each space group's standard setting. Each crystal was relaxed beforehand in r²SCAN+rVV10 in VASP. The learned potential PET-MAD ranked its faces and endings, and with D3 chose the arrangement, and but for magnetic metals and some other magnets set the film's thinning and inner displacements and each slab's far face, which DFT holds as they are. r²SCAN+rVV10 in our DFT code (PAW, 480 eV, dipole correction) relaxed up to 6 Å on each side of the interface, and the same atoms of each slab alone, for up to three pairs of endings. The values are those of the pair with the highest work of separation less the cost of its two cuts, which is the potential's less what the bare slabs gain in DFT. That pair's bare film is then compared, by its shape, with a table, made once beforehand, of the substrates that this library's calculations relaxed for the same cut of its face. Here the most like of them lies clearly above the lowest in a cell that tiles this one, of those with no more paired anions. So the film is also started from that lowest slab, strained to fit, and relaxed and run in the same way as the search's. It ends 1.02 J/m² lower, so the work of separation, the film's bare levels and the dipole are that film's. The field that carries the film's band edges to the interface in the joined cell is still fitted with the search's own film. Band edges are those of the unstrained bulk crystals in HSE06, plus any spin–orbit shift, lined up by the atoms' potentials in each slab's middle, and followed to the interface along any field there.", "check_against_measurements": {"summary": "The valence offsets were compared with published measurements on 103 pairs, whatever face was measured, and the conduction offsets on 40, many of them derived from measured gaps. They were 0.91 and 0.93 eV off (root mean square). Half of the valence offsets were within 0.38 eV, but 19 missed by over 1 eV, and the worst by 3.9 eV. Sorted afterwards, those with a face that is said to be made neutral by a partly filled plane, or with a warning of a field, did no better than predicting no change, and those with a gap of over 6 eV were about 1.2 eV off. The work and the dipole are unchecked. About a fifth of the library was added after this comparison: most of its magnets, ordered alloys and semimetals, every crystal of over 24 atoms, and those with Pr, Nd or a noble gas.", "properties": {"valence offset": {"bar": "missed, with a mean error in a change of 0.92 eV, against a bar of 0.35 and 1.76 for predicting no change", "least_change_taken_as_resolved": "0.95 eV"}, "conduction offset": {"bar": "missed, with a mean error in a change of 0.70 eV, against a bar of 0.35 and 1.42 for predicting no change", "least_change_taken_as_resolved": "0.95 eV"}}}, "warnings": ["Nothing tests how far the two crystals would react in time, or whether this interface could be grown. Other faces, endings or oxygen contents can give very different values."], "caution": "Some of these results are doubtful; see the notes after them.", "substrate": {"formula": "Mg2PN3", "space_group": "Cmc2_1", "lattice_lengths_A": [9.699, 5.637, 4.687], "face": "(100)", "cells_in_the_ending": 1, "outer_planes_before_relaxing": "Mg₂N₂, P₂N₂ at 1.6 Å, Mg₂N₂ at 3.1 Å", "on_the_relaxed_bare_face": "each element's outermost atom lies at a depth of 0.0 Å for Mg, 0.1 Å for N and 1.5 Å for P", "hse06_gap_eV": 5.15, "r2scan_rvv10_gap_without_spin_orbit_coupling_eV": 4.32, "spin_orbit_coupling_included": false, "bare_ionisation_energy_eV": 4.44, "bare_electron_affinity_eV": -0.7}, "film": {"formula": "SiO2", "space_group": "P3_221", "lattice_lengths_A": [4.874, 4.874, 5.383], "face": "(10-10)", "cells_in_the_ending": 1, "outer_planes_before_relaxing": "O, SiO at 0.7 Å, SiO at 1.2 Å, O at 1.9 Å", "on_the_relaxed_bare_face": "each element's outermost atom lies at a depth of 0.0 Å for O and 1.2 Å for Si", "note": "The lattice lengths are the unstrained crystal's, and the bare levels the strained film's.", "hse06_gap_eV": 7.86, "r2scan_rvv10_gap_without_spin_orbit_coupling_eV": 6.59, "spin_orbit_coupling_included": false, "bare_ionisation_energy_eV": 9.51, "bare_electron_affinity_eV": 1.65}, "fit": "1 cell of SiO₂(10-10) on 1 of Mg₂PN₃(100), with [1-210] along [001], in 26.4 Å² and 93 atoms; the film is strained by +4.7% and −3.8% in the plane and −0.5% along its normal", "values": {"valence_offset_eV": -3.44, "conduction_offset_eV": -0.72, "work_of_separation_J_per_m2": 2.14, "shortest_distance_across_A": 1.73, "interface_dipole_eV": 1.63, "alignment": "staggered (type II), with the lower conduction edge in SiO₂ and the higher valence edge in Mg₂PN₃"}, "standard_errors": {}, "definitions": {"valence_offset_eV": "The film's valence edge less the substrate's.", "conduction_offset_eV": "The film's conduction edge less the substrate's.", "work_of_separation_J_per_m2": "The energy to part the interface into two relaxed slabs, with the film still strained.", "shortest_distance_across_A": "The shortest distance between an atom of the substrate and one of the film.", "interface_dipole_eV": "How far joining raises the film's levels against the substrate's, from where a common vacuum level puts them."}, "search": ["the learned potential PET-MAD, with D3's dispersion, relaxed 32 placings of 2 pairs of endings, and has a work of separation of 3.25 J/m² for this one, against its own bare slabs", "Mg₂PN₃ ends, before relaxing and in one cell of its face, in Mg₂N₂, P₂N₂ at 1.6 Å, Mg₂N₂ at 3.1 Å", "SiO₂ ends, before relaxing and in one cell of its face, in O, SiO at 0.7 Å, SiO at 1.2 Å, O at 1.9 Å", "SiO₂ is chiral, and the search may have laid it in either hand"], "other_endings": ["with SiO₂ ending in O, Si at 0.6 Å, O at 1.1 Å, O at 1.7 Å, the search's own cells rank 0.19 J/m² behind in the same DFT, and that pair was taken no further"], "bonding": "shortest distance across 1.73 Å (Si–N, the film's atom first); contacts within 1.17 times their covalent radii and 0.7 Å of both atoms' shortest: Si–N 3.8 per nm² at 1.73 Å, O–Mg 11.4 per nm² at 1.94–2.37 Å", "structure": {"cell_A": [[4.687, 0.0, 0.0], [0.0, 5.637, 0.0], [0.0, 0.0, 53.76]], "symbols": "Mg Mg N N P P N N N N Mg Mg Mg Mg N N P P N N N N Mg Mg Mg Mg N N P P N N N N Mg Mg Mg Mg N N P P N N N N Mg Mg O Si O O O Si Si O O O Si O O O Si Si O O O Si O O O Si Si O O O Si O O O Si Si O O O Si O O O Si Si O O", "substrate_atoms": 48, "positions_from_the_learned_potential_A": [[2.38, 1.9, 7.32], [0.04, 3.74, 7.32], [4.47, 1.73, 7.42], [2.13, 3.91, 7.42], [2.45, 4.71, 8.79], [0.1, 0.93, 8.79], [4.11, 5.02, 8.81], [1.77, 0.61, 8.81], [2.11, 3.92, 10.18], [4.46, 1.71, 10.18], [4.68, 3.76, 10.4], [2.33, 1.88, 10.4], [2.34, 4.7, 12.08], [4.68, 0.94, 12.08], [4.45, 4.53, 12.3], [2.11, 1.11, 12.3], [2.44, 1.91, 13.66], [0.1, 3.73, 13.66], [4.11, 2.2, 13.66], [1.76, 3.44, 13.66], [2.11, 1.11, 15.03], [4.45, 4.53, 15.03], [4.68, 0.94, 15.25], [2.34, 4.7, 15.25], [2.34, 1.88, 16.93], [4.68, 3.75, 16.93], [4.45, 1.71, 17.15], [2.11, 3.93, 17.15], [2.44, 4.72, 18.51], [0.1, 0.91, 18.51], [4.11, 5.02, 18.51], [1.76, 0.62, 18.51], [2.11, 3.93, 19.88], [4.45, 1.71, 19.88], [4.66, 3.74, 20.15], [2.36, 1.91, 19.99], [2.27, 4.62, 21.97], [0.0, 0.8, 21.7], [4.41, 4.38, 22.23], [2.15, 1.03, 21.7], [2.38, 1.57, 23.19], [0.11, 3.38, 23.45], [4.04, 1.9, 23.38], [1.74, 3.11, 23.43], [1.87, 0.43, 24.15], [4.5, 4.02, 24.99], [4.68, 0.54, 24.82], [2.47, 4.46, 25.1], [2.29, 4.31, 46.44], [1.55, 5.11, 45.4], [1.92, 0.97, 44.95], [0.37, 4.57, 44.45], [3.99, 2.2, 43.81], [2.53, 1.57, 43.57], [0.22, 3.43, 43.31], [1.66, 2.79, 42.97], [2.54, 0.32, 42.53], [4.36, 4.13, 41.97], [3.45, 5.32, 41.36], [4.34, 0.89, 40.78], [2.53, 4.65, 40.22], [1.65, 2.19, 39.64], [0.19, 1.55, 39.4], [2.53, 3.45, 39.13], [3.99, 2.81, 38.89], [0.19, 0.35, 38.31], [2.01, 4.11, 37.75], [1.11, 5.32, 37.16], [2.01, 0.89, 36.58], [0.19, 4.65, 36.02], [3.99, 2.19, 35.44], [2.53, 1.55, 35.2], [0.19, 3.45, 34.93], [1.65, 2.81, 34.7], [2.53, 0.35, 34.11], [4.35, 4.11, 33.56], [3.45, 5.32, 32.97], [4.36, 0.89, 32.38], [2.53, 4.65, 31.82], [1.65, 2.19, 31.24], [0.19, 1.55, 31.0], [2.54, 3.44, 30.76], [4.0, 2.81, 30.51], [0.2, 0.37, 29.86], [2.04, 4.14, 29.37], [1.3, 5.46, 28.81], [2.19, 1.15, 28.5], [0.79, 4.96, 27.33], [4.04, 2.77, 27.51], [2.84, 1.73, 27.15], [0.36, 3.59, 26.58], [1.77, 2.76, 26.37], [3.39, 0.55, 26.27]], "relaxed_positions_A": [[2.38, 1.9, 7.32], [0.04, 3.74, 7.32], [4.47, 1.73, 7.42], [2.13, 3.91, 7.42], [2.45, 4.71, 8.79], [0.1, 0.93, 8.79], [4.11, 5.02, 8.81], [1.77, 0.61, 8.81], [2.11, 3.92, 10.18], [4.46, 1.71, 10.18], [4.68, 3.76, 10.4], [2.33, 1.88, 10.4], [2.34, 4.7, 12.08], [4.68, 0.94, 12.08], [4.45, 4.53, 12.3], [2.11, 1.11, 12.3], [2.44, 1.91, 13.66], [0.1, 3.73, 13.66], [4.11, 2.2, 13.66], [1.76, 3.44, 13.66], [2.11, 1.11, 15.03], [4.45, 4.53, 15.03], [4.68, 0.94, 15.25], [2.34, 4.7, 15.25], [2.34, 1.88, 16.93], [4.68, 3.75, 16.93], [4.45, 1.71, 17.15], [2.11, 3.93, 17.15], [2.44, 4.72, 18.51], [0.1, 0.91, 18.51], [4.11, 5.02, 18.51], [1.76, 0.62, 18.51], [2.11, 3.93, 19.88], [4.45, 1.71, 19.88], [4.66, 3.74, 20.14], [2.36, 1.9, 20.0], [2.28, 4.61, 21.93], [-0.01, 0.82, 21.72], [4.42, 4.39, 22.24], [2.15, 1.04, 21.74], [2.38, 1.6, 23.23], [0.12, 3.4, 23.46], [4.05, 1.93, 23.4], [1.75, 3.15, 23.44], [1.88, 0.51, 24.24], [4.51, 4.06, 25.01], [4.68, 0.58, 24.85], [2.46, 4.47, 25.08], [2.31, 4.36, 46.48], [1.58, 5.16, 45.44], [1.94, 1.03, 44.98], [0.39, 4.63, 44.48], [4.01, 2.25, 43.84], [2.55, 1.62, 43.61], [0.24, 3.48, 43.34], [1.68, 2.84, 43.01], [2.56, 0.37, 42.57], [4.39, 4.19, 42.0], [3.47, 5.37, 41.4], [4.37, 0.95, 40.81], [2.55, 4.7, 40.25], [1.67, 2.24, 39.67], [0.21, 1.6, 39.44], [2.55, 3.5, 39.17], [4.01, 2.86, 38.93], [0.21, 0.4, 38.35], [2.04, 4.16, 37.79], [1.13, 5.37, 37.2], [2.04, 0.95, 36.62], [0.21, 4.7, 36.06], [4.02, 2.24, 35.48], [2.56, 1.6, 35.24], [0.21, 3.5, 34.97], [1.67, 2.86, 34.73], [2.56, 0.4, 34.15], [4.38, 4.16, 33.59], [3.48, 5.37, 33.0], [4.38, 0.95, 32.42], [2.55, 4.7, 31.86], [1.67, 2.24, 31.28], [0.21, 1.6, 31.04], [2.56, 3.5, 30.78], [4.02, 2.87, 30.56], [0.21, 0.41, 29.91], [2.06, 4.21, 29.41], [1.3, 5.52, 28.84], [2.18, 1.21, 28.54], [0.78, 5.01, 27.38], [4.03, 2.84, 27.55], [2.84, 1.79, 27.18], [0.35, 3.64, 26.6], [1.76, 2.81, 26.4], [3.42, 0.6, 26.33]], "largest_force_eV_per_A": 0.053}, "notes_on_the_results": {"warnings": ["Alone, the slab of SiO₂ has rearranged, moving an atom of O by 2.1 Å. Its bare levels are that slab's, and the work is measured against it.", "The joined cell is the search's own, and wasn't started again from the lower bare film, so it may not be the lowest. A lower one would have a higher work, and could have another line-up and dipole.", "The comparison with measurements had each search's own bare slabs and joined cell, so it doesn't test a work that is found this way."]}, "run_times": ["structure search with the learned potential PET-MAD and D3 (93 atoms): 388 s on 16 vCPUs (AMD EPYC).", "r²SCAN+rVV10 potentials and edges of a bulk crystal in our DFT code, 2 runs (9 to 12 atoms): 8 to 14 s each on 16 vCPUs (AMD EPYC, Intel Xeon).", "HSE06 band edges of a bulk crystal in our DFT code, 2 runs (9 to 12 atoms): 14 to 16 s each on 16 vCPUs (AMD EPYC).", "r²SCAN+rVV10 relaxation of a slab in our DFT code, 5 runs (45 to 93 atoms): 34 to 254 s each on 16 vCPUs (AMD EPYC).", "r²SCAN+rVV10 single point of a slab in our DFT code, 5 runs (45 to 93 atoms): 17 to 71 s each on 16 vCPUs (AMD EPYC).", "r²SCAN+rVV10 relaxation of the film that starts from the table's slab in our DFT code (45 atoms): 51 s on 16 vCPUs (Intel Xeon).", "r²SCAN+rVV10 single point of the film that starts from the table's slab in our DFT code (45 atoms): 199 s on 16 vCPUs (Intel Xeon).", "HSE06 band edges of Mg₂PN₃, at listed points and over the zone, in our DFT code (12 atoms): 14 s on 16 vCPUs (AMD EPYC).", "HSE06 band edges of SiO₂, at listed points and over the zone, in our DFT code (9 atoms): 8 s on 16 vCPUs (AMD EPYC)."]}